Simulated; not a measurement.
{"film": "amorphous InGaZnO₄ of low density (4.75 g/cm³)", "defect": "an added N₂ molecule", "series": "N₂ molecules in amorphous InGaZnO₄ of low density (4.75 g/cm³), from site to site", "method": "Plane-wave PAW DFT in our DFT code, at the one k-point (¼, ¼, ¼) and at the film's own fixed lattice. r²SCAN found the structures, with the middle of a smooth cutoff at 330 eV in the searches and then at 540 eV. HSE06, DD-PBE0 and HISS are single points at those structures, at 510 eV. DD-PBE0 has 1/ε∞ = 0.337 of exact exchange, by the film's calculated ε∞, and HISS is a double range-separated hybrid. An even number of electrons was relaxed without spin, and then tested for a lower magnetic state in r²SCAN, but not in the hybrids. \"HSE06, relaxed\" is no single point, but has each structure converged again in HSE06. At each charge DFT relaxed starting structures about the site. Where a first round of those gave a form of the wanted sort, with an even number of electrons, a learned potential proposed more. The lowest form of that sort was taken, which needn't be the lowest in the cell. Where hops were searched, it then settled, step by step, into any lower minimum that it reaches with its charge kept, either over less than 0.2 eV or, if that minimum is no hop away, by a way no higher than its lowest hop. The film wasn't annealed about it. Only whole, neutral N₂ was searched. The first starts lay within about 3.5 Å of the chosen O, and were followed wherever they relaxed to. No dispersion correction was added, which would lower a molecule's energy in the film. Its turning and rattling are treated as harmonic vibrations, which is crude in a wide void. A formation energy counts from the free molecule at rest. The edges are from a 2×2×2 mesh through Γ. Electrons that spread over more than a quarter of the atoms are the band's, and give no value. Atoms' charges and spins, lengths and harmonic wavenumbers are r²SCAN's, the last with all but the defect's own atoms held. A free energy adds the ideal gases, those atoms' modes and an O₂'s spin states, less the chosen O's three modes for each O of the film that those atoms include or replace, and no other change in the film's vibrations or edges. To see whether the glass itself had relaxed, each of r²SCAN's forms was undone and relaxed, which can miss a gain. A form one hop away wasn't, and may include one. It's the end of a hop that was recorded, and others may end lower. In, Ga and Zn count as bonded to O, F or N within 2.65, 2.35 and 2.5 Å, and to Cl within 0.35 more. Two anions are bonded within 2.1 Å, or 2.3 with Cl. A metal's count of O leaves out an added O₂. Its bond to O is broken or made if it passes that length by 0.15 Å on both sides. Coordinates are in Å from the middle of the defect's anions, or from the O that has most of a lone hole, as are a form's distances to the chosen site and to other forms. The film's change leaves out any atom that is added or taken out, with its bonds.", "film's_making": "The film is modelled by 8 cubic, periodic and stoichiometric cells of 168 atoms, with no surface and no hydrogen of their own. A learned potential cooled each from a melt, at 10 K/ps from 1,900 to 700 K, in a swollen box that it then released, which left it less dense, with wider voids. r²SCAN relaxed the cells to zero pressure, though a cube keeps a shear stress of about 1 GPa, and aged them: it put a vacancy (neutral, and +2) or a proton at each O, or a hydride beside each metal atom, relaxed, undid that and relaxed again, and kept any form that was over 0.04 eV lower with no O–O or metal–metal bond. A wider search can still find lower ones. A sputtered or ALD film isn't made so, and its structure may differ.", "known_errors": "At 30 sites of ten such defects in three compositions, r²SCAN's search was repeated with up to twice the starts and other random shakes. Of their 55 forms, 51 kept their energy within 0.05 eV. The other four differed by 0.3 to 0.5 eV (20 to 35% of r²SCAN's mean gap), two each way, so a search can miss a lower form. In cells four times as large, relaxed again in r²SCAN at the lower cutoff and with no new search, 55 formation energies moved by 0.13 eV, and 39 levels by 0.12 (root mean squares; both about 9% of that gap). Those of charged added O, of two holes and of two trapped electrons moved by up to 0.5. At the same structures, 16 r²SCAN levels differed in VASP by 0.04 eV, and 47 formation energies by 0.08 (root mean squares; 3 and 6% of that gap).", "lab_check": "No energy or level of this defect in an amorphous film was compared with a measurement, so those and their trends with composition are unchecked.", "cell": {"atoms": "In24 Ga24 Zn24 O96", "side_Å": 13.84, "film's_density_g/cm³": 4.75}, "site": "cell 6, site 136, an O that was chosen beside its cell's widest void", "cell's_gap_eV": {"r²SCAN": 1.45, "HSE06": 2.57, "DD-PBE0": 4.1, "HISS": 3.4, "HSE06, relaxed": 2.64}, "charges": [{"charge": "0", "starting_structures": "27", "it_is": "an N₂ molecule", "bonds": ["N–N at 1.092 Å"], "its_anions": [{"atom": "N", "its_metals_(and_how_many_O_each_has)": "none", "Bader_charge_e": 0.08}, {"atom": "N", "its_metals_(and_how_many_O_each_has)": "Zn at 2.37 Å (3 O)", "Bader_charge_e": -0.09}], "from_the_chosen_site_Å": 5.28, "film's_change": {"furthest_move": "Zn by 0.13 Å"}, "atoms_within_3.5_Å_xyz": "N -0.11 0.07 0.53; N 0.11 -0.07 -0.53; Zn 0.08 -0.36 -2.88; O -0.56 -3.09 0.65; O 0.72 2.90 1.26; Zn -1.17 2.71 1.38", "its_own_atoms'_wavenumbers_cm⁻¹": [2421, 139, 129, 114, 85, 38], "formation_energy_eV": {"r²SCAN": -0.23, "HSE06": -0.06, "DD-PBE0": -0.07, "HISS": -0.11}, "to_add_for_a_free_energy_eV": {"against": "1 bar of N₂", "100 °C": 0.49}}], "notes": ["At charge 0, relaxing in HSE06 led to another structure, with a move of 1.3 Å, so that has no value."], "note_on_the_runs": "A run of rough relaxations has up to four, with the time of all and the steps of the longest.", "run_times": ["rough r²SCAN relaxations of a search, in our DFT code, 8 runs (168 to 170 atoms): 95 to 2,812 s each on 4 vCPUs (AMD EPYC, Intel Xeon).", "relaxations with a learned potential, and not DFT (170 atoms): 7 s on one shared H100.", "r²SCAN relaxation and single point, in our DFT code, 2 runs (168 to 170 atoms): 246 to 812 s each on 8 vCPUs (Intel Xeon).", "single points in HSE06, DD-PBE0, HISS, with the search for lower states, in our DFT code (170 atoms): 57 s on one H100.", "HSE06 relaxation and single point, in our DFT code, 2 runs (168 to 170 atoms): 25 to 37 s each on one H100.", "r²SCAN force constants by finite differences, in our DFT code, 2 runs (168 to 170 atoms): 599 to 1,397 s each on 8 vCPUs (Intel Xeon).", "the molecule N₂ in each method, with its modes, in our DFT code (2 atoms): 230 s on 8 vCPUs (AMD EPYC).", "rough r²SCAN relaxations of a search, in our DFT code (168 atoms): 63 s on 8 vCPUs (AMD EPYC).", "single points in HSE06, DD-PBE0, HISS, with the search for lower states, in our DFT code (168 atoms): 61 s on one H200.", "single points in r²SCAN, HSE06, DD-PBE0, HISS, with the search for lower states, in our DFT code (168 atoms): 139 s on one H200.", "single points in HSE06, with the search for lower states, in our DFT code (168 atoms): 41 s on one H200."]}